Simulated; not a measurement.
{"formula": "Zr4RuRh3", "space_group": "P4/mmm", "property": "orbital make-up of the electronic states", "method": {"name": "r²SCAN, with Löwdin's projections of the states", "program": "our DFT code", "known_error": "In our tests on 61 crystals, our DFT code and VASP agreed within 0.05 eV on a centre and 1 point on a share nine times in ten, but another choice of orbitals often changes a share by 10 to 60% of itself, and typically moves a centre by 0.1 eV, or by 0.3 for an early metal's d and 0.7 for a metal's p."}, "notes": ["Our DFT code projects the states on free atoms' orbitals, made orthogonal by Löwdin's method, and our own script averages over energy, so counts and shares are approximate.", "A shell's centre is the mean energy of the middle 80% of its filled states, over all its element's atoms, and its marks are the means around their 10% and 90% points. Its count includes its share of the bonds, so a formally empty shell has one too.", "Energies are from the Fermi level, and states are counted down to −12 eV, or −17 for Zr 4d. A shell may have gaps between its marks, so its centre is a mean and needn't be a level. Weight in a distant band can pull a mark far out, and the centre too.", "Densities of states are of both spins, and are converged to about 5%, except beside narrow peaks and in dips. Those at the Fermi level are averaged over about 0.1 eV, so beside a steep edge they take in its tail.", "The rest of the states lies in shells that aren't named, such as most elements' outer s, or in no orbital, as between the atoms. Most metals' empty p shells aren't projected on, so their neighbours' counts and shares take in part of that weight."], "structure": {"cell": {"a": 3.274, "c": 13.103}, "sites": [["Zr", "2g", 0, 0, 0.1242], ["Zr", "2g", 0, 0, 0.375], ["Ru", "1c", 0.5, 0.5, 0], ["Rh", "1d", 0.5, 0.5, 0.5], ["Rh", "2h", 0.5, 0.5, 0.2489]], "relaxed_in": "r²SCAN", "starting_structure": "a guess, made by putting other elements into a known structure and scaling its cell"}, "values": {"filled_shells": {"Zr 4d": {"electrons_per_atom": 2.9, "centre_eV": -3.09, "lower_mark_eV": -4.8, "upper_mark_eV": -0.6}, "Ru 4d": {"electrons_per_atom": 7.4, "centre_eV": -2.93, "lower_mark_eV": -4.4, "upper_mark_eV": -1.7}, "Rh 4d": {"electrons_per_atom": 8.3, "centre_eV": -3.29, "lower_mark_eV": -4.6, "upper_mark_eV": -1.6}}, "states_at_the_fermi_level_per_eV_per_atom": 0.83, "mean_states_per_eV_per_atom_in_ranges_from_the_fermi_level": {"−1.5 to 0 eV": 0.45, "−0.3 to 0 eV": 0.77, "0 to 0.3 eV": 0.92, "0 to 1.5 eV": 1.24}, "shares_at_the_fermi_level_percent": {"Zr 4d": 46, "Rh 4d": 34, "Ru 4d": 7, "the rest": 13}, "states_at_the_fermi_level_per_eV_per_atom_of_its_element": {"Zr 4d": 0.76, "Ru 4d": 0.47, "Rh 4d": 0.74}}, "ground_state": {"method": "r²SCAN", "program": "our DFT code", "energy_above_hull_meV_per_atom": 59, "magnetic_order": "none"}, "notes_on_the_results": {"notes": ["Within 1.5 eV of the Fermi level the density of states, per eV and atom and averaged over about 0.1 eV, is highest (1.43) at +1.20 eV. Within 1.5 eV of the Fermi level it is lowest (0.29) at −0.70 eV."]}, "run_times": {"this_property": ["Our DFT code, r²SCAN single point with density of states (8 atoms, 363 k-points, 2,000-point k-mesh for the density of states): 15 s on 16 vCPUs (AMD EPYC)."]}}